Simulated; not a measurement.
{"property": "nucleation of a metal on a surface: a small cluster, flat against heaped", "metal": "Pd", "atoms": 6, "substrate": "bare Si(100), with buckled dimers (p(2×2))", "series": ["Pd clusters on bare Si(100), with buckled dimers (p(2×2)), by the number of atoms", "Clusters of 6 atoms on bare Si(100), with buckled dimers (p(2×2)), by the metal", "Clusters of 6 Pd atoms, by the substrate"], "slab": "The slab was cut from the bulk crystal, with 7 atomic layers and an H-capped back. The lowest 2 layers and their H are held. Its cell has 72 atoms. The p(2×2) buckling stands in for the real face's closely related c(4×2).", "method": "Plane-wave PAW DFT, with a dipole correction, a 2×2 k-mesh shifted off Γ and 0.03 eV of Gaussian smearing, from which the energies are extrapolated to none. r²SCAN+rVV10 (cutoff 510 eV) chose the structures. PBEsol (510 eV) and rev-vdW-DF2 (510 eV) relaxed those again wherever they give a value, with no wider search. All are on r²SCAN+rVV10's lattice. HSE06+D3(BJ) (510 eV) gives single points on r²SCAN+rVV10's structures. In the DFT code each final energy had a search for lower electronic states with collinear spins, which doesn't try every magnetic order. There is no spin–orbit, zero-point or thermal term, and no vibrations were calculated. The free atom is in each method's lowest state, which needn't be the real atom's.", "search": "The learned potentials PET-MAD-S v1.6.0 and PET-OMat-S v1.0.0 (with D3) and a third one relaxed 638 random, grown and altered starts, some of them as deep as the lone adatom, and any that split or came within 4.3 Å of its periodic image was dropped. r²SCAN+rVV10 at 450 eV on a 1×1 k-mesh shifted off Γ began to relax 33 of their low structures, and went on with 10, of which 4 had the full settings. A potential also chose some of the relaxations' steps, but every structure here ends on DFT's own forces (at most 0.06 eV/Å, or 0.08 in the other relaxed methods).", "definitions": "A cluster is heaped if an atom sits on top of others, or stands over 1.2 Å above one and clearly further from the slab, so an upright one counts. Any other is called flat, and can be tilted, puckered or even three-dimensional. Either may be a saddle. One under which a bond of the slab has parted counts apart, as reacted. Reactions, alloying and defects weren't searched for. But for their difference, the energies are of the lower of flat and heaped, and a positive binding is a gain.", "known_errors": "This method missed our own marks against measurements. In r²SCAN+rVV10, dimers' binding on metals had a median error of 47% (0.09 eV; always guessing the measured median gives 34%), too strong in 6 of 14, with the right sign in 10 of 11 changes over 0.1 eV. Lone atoms' binding, nearly all on metals, had a median error of 26% (0.53 eV; always guessing the measured median gives 15%), too strong in 21 of 26, with the right sign in 48 of 62 changes over 0.1 eV. Whether the flat cluster of six is the lower gave the observed wetting in 50 of 59 pairs, and wrongly said 'wets' in 9 and 'does not wet' in 0, while guessing that metals alone are wetted gets 50. No nitride, silica or passivated face was among these. A search of twice the effort from another seed, on 25 random pairs of this sort, ended over 0.1 eV lower for 8 of 129 structures and as much higher for 1 (by at most 1.2 eV, or 11% of that one's binding against free atoms). It found 6 forms that the first hadn't, and missed 3. With a denser mesh (and a metal one layer thicker) or a wider sheet, the binding per atom of 12 clusters of four against free atoms moved by at most 0.09 eV (2%). Heaped less flat moved by at most 0.11 eV (10% of its mean size), but for one case whose new search missed the lowest heap, by 2.0 eV.", "doubts": ["Bulk Pd is magnetic in r²SCAN+rVV10, which the real metal isn't.", "Some of these results are doubtful; see the notes after them."], "note": "Its flat form's atoms differ in height by 1.5 Å, so that form isn't a level layer.", "energies_eV": {"heaped less flat, for the whole cluster (positive if flat is lower)": {"r²SCAN+rVV10": 0.49, "rev-vdW-DF2": 0.43, "HSE06+D3(BJ)": 0.31}, "binding per atom, against lone adatoms": {"r²SCAN+rVV10": 0.2, "rev-vdW-DF2": 0.25, "HSE06+D3(BJ)": 0.08}, "binding of the last atom, against a lone adatom": {"r²SCAN+rVV10": 0.21, "rev-vdW-DF2": 0.28}, "energy per atom over the bulk metal": {"r²SCAN+rVV10": -0.1, "rev-vdW-DF2": -0.11}, "binding per atom, against free atoms": {"r²SCAN+rVV10": 4.54, "rev-vdW-DF2": 4.13, "HSE06+D3(BJ)": 3.93}, "binding against two clusters, of 4 and 2 atoms": {"r²SCAN+rVV10": 0.26, "rev-vdW-DF2": 0.58, "HSE06+D3(BJ)": 0.18}, "binding against two clusters, of 3 and 3 atoms": {"r²SCAN+rVV10": 0.64, "rev-vdW-DF2": 0.66}}, "agreement_on_the_sign": {"heaped less flat, for the whole cluster (positive if flat is lower)": "all 3 methods agree", "binding per atom, against lone adatoms": "all 3 methods agree"}, "changes_of_form": ["In PBEsol the flat cluster reacted with the surface."], "reacted_over_the_lowest_intact_in_r²SCAN+rVV10_eV": -0.95, "structures_in_r²SCAN+rVV10": {"surface_cell_ang": [[10.87, 0.0], [0.0, 10.87]], "flat": {"shape": "three-dimensional", "raised_atoms": 0, "distances_between_neighbours_ang": [2.72, 2.77, 2.78, 2.81, 2.81, 2.86, 3.03, 3.03], "each_atom's_nearest_in_the_slab_ang": ["Si 2.58, Si 2.58, Si 2.59, Si 2.62, Si 2.62", "Si 2.36, Si 2.36, Si 2.40", "Si 2.36, Si 2.36, Si 2.41", "Si 2.34, Si 2.38, Si 2.44", "Si 2.34, Si 2.39, Si 2.43", "Si 2.57, Si 2.58, Si 2.80, Si 2.85, Si 2.86, Si 2.91"], "heights_over_the_clean_slab's_highest_atom_but_H_ang": [-0.47, 0.61, 0.61, 0.66, 0.66, -0.8], "largest_move_of_a_slab_atom_but_H_ang": 0.62, "bader_charge_e": -2.61, "atoms'_Hirshfeld_moments_muB": [0.0, 0.0, 0.0, 0.1, -0.1, 0.0], "moment_of_the_cell_muB": 0.0, "highest_filled_and_lowest_empty_level_on_the_mesh_from_the_vacuum_eV": [-4.84, -4.66], "binding_within_the_cluster_lifted_off_and_frozen_eV": 9.14, "binding_of_that_frozen_cluster_to_the_slab_eV": 18.13, "distance_to_its_periodic_image_ang": 6.2, "atoms_from_its_middle_ang": ["Pd -2.62 -2.62 -0.68", "Pd -1.82 0.10 0.40", "Pd 0.10 -1.82 0.40", "Pd 2.90 0.88 0.45", "Pd 0.88 2.90 0.44", "Pd 0.56 0.56 -1.01"], "nearest_slab_atoms_ang": ["Si 3.30 0.48 -1.82", "Si 0.47 3.30 -1.82", "Si 0.49 -2.29 -1.88", "Si -2.30 0.49 -1.88", "Si -0.40 -3.97 -0.44", "Si -3.98 -0.39 -0.44", "Si 5.12 1.25 -0.35", "Si 1.24 5.12 -0.35", "Si -1.29 2.28 -0.48", "Si 2.27 -1.28 -0.48", "Si -3.56 -3.55 -2.90", "Si -2.20 -5.01 -1.56", "Si -5.01 -2.19 -1.56", "Si 1.89 1.89 -3.08", "Si -0.85 -0.84 -3.14"]}, "heaped": {"shape": "three-dimensional", "raised_atoms": 1, "distances_between_neighbours_ang": [2.68, 2.68, 2.74, 2.85, 2.85, 2.85, 2.89, 3.3], "each_atom's_nearest_in_the_slab_ang": ["Si 2.40, Si 2.43, Si 2.46, Si 2.69, Si 2.76", "Si 2.43, Si 2.49, Si 2.54, Si 2.66, Si 2.68", "Si 2.28, Si 2.40, Si 2.51, Si 2.61", "Si 2.26", "Si 2.38, Si 2.40, Si 2.40", "Si 2.29, Si 2.42, Si 2.51"], "heights_over_the_clean_slab's_highest_atom_but_H_ang": [-0.57, -0.6, 0.77, 1.74, 0.44, 0.7], "largest_move_of_a_slab_atom_but_H_ang": 0.37, "bader_charge_e": -2.68, "atoms'_Hirshfeld_moments_muB": [0.0, 0.0, 0.0, 0.0, 0.0, 0.0], "moment_of_the_cell_muB": 0.0, "highest_filled_and_lowest_empty_level_on_the_mesh_from_the_vacuum_eV": [-4.86, -4.35], "binding_within_the_cluster_lifted_off_and_frozen_eV": 8.92, "binding_of_that_frozen_cluster_to_the_slab_eV": 17.86, "distance_to_its_periodic_image_ang": 6.1, "atoms_from_its_middle_ang": ["Pd -1.06 -2.42 -0.99", "Pd 2.73 1.44 -1.01", "Pd -2.28 2.40 0.36", "Pd -1.07 -1.06 1.32", "Pd 1.45 -1.41 0.03", "Pd 0.23 1.04 0.28"], "nearest_slab_atoms_ang": ["Si -1.97 0.05 -0.43", "Si -3.98 1.53 -0.87", "Si 0.50 2.93 -0.98", "Si 2.28 -1.86 -2.16", "Si 3.72 -0.82 -0.45", "Si -1.26 4.39 -0.54", "Si 1.42 -3.64 -0.86", "Si -1.84 -3.11 -3.15", "Si -0.45 0.95 -2.04", "Si 4.92 0.79 -1.83", "Si -0.52 -4.65 -1.79", "Si -3.25 -1.57 -1.72", "Si 3.61 2.37 -3.15", "Si -3.10 3.50 -1.85", "Si 2.43 3.97 -1.79"]}, "reacted": {"shape": "three-dimensional", "distances_between_neighbours_ang": [2.7, 2.74, 2.82, 2.85, 2.85, 2.98], "each_atom's_nearest_in_the_slab_ang": ["Si 2.38, Si 2.40, Si 2.55", "Si 2.38, Si 2.38, Si 2.42, Si 2.46, Si 2.46", "Si 2.37, Si 2.47, Si 2.52, Si 2.69", "Si 2.27, Si 2.30, Si 2.33, Si 2.36", "Si 2.30, Si 2.33, Si 2.36", "Si 2.38, Si 2.39, Si 2.40, Si 2.50"], "heights_over_the_clean_slab's_highest_atom_but_H_ang": [0.18, -0.62, -0.49, -1.69, 0.59, -1.27], "slab_bonds_parted": {"Si–Si": 10}, "largest_move_of_a_slab_atom_but_H_ang": 1.95, "bader_charge_e": -4.23, "atoms'_Hirshfeld_moments_muB": [0.0, 0.0, 0.0, 0.0, 0.0, 0.0], "moment_of_the_cell_muB": 0.0, "highest_filled_and_lowest_empty_level_on_the_mesh_from_the_vacuum_eV": [-4.92, -4.74], "distance_to_its_periodic_image_ang": 5.5, "atoms_from_its_middle_ang": ["Pd 2.77 3.16 0.73", "Pd 0.13 2.48 -0.07", "Pd -0.90 -0.15 0.06", "Pd 2.34 1.26 -1.14", "Pd -1.17 -2.77 1.14", "Pd -3.16 -3.98 -0.72"], "nearest_slab_atoms_ang": ["Si 1.30 0.46 0.71", "Si -1.38 -2.27 -1.09", "Si 3.26 -0.44 -2.38", "Si 4.23 1.36 0.20", "Si -1.26 -5.10 1.21", "Si 0.61 2.22 -2.43", "Si 0.90 -1.68 1.43", "Si -4.51 -5.78 0.06", "Si -1.43 4.20 -0.62", "Si -2.16 2.00 0.44", "Si -4.85 -3.12 -2.18", "Si 4.55 3.79 -0.74", "Si -2.42 -5.55 -2.39", "Si 0.80 4.76 0.54", "Si -2.28 -0.35 -2.24", "Si -3.75 0.93 -0.90", "Si 4.57 1.01 -3.68"]}}, "states_in_HSE06+D3(BJ)": {"flat": {"moment_of_the_cell_muB": 0.0, "highest_filled_and_lowest_empty_level_on_the_mesh_from_the_vacuum_eV": [-4.9, -4.49]}, "heaped": {"moment_of_the_cell_muB": 0.0, "highest_filled_and_lowest_empty_level_on_the_mesh_from_the_vacuum_eV": [-4.96, -4.19]}, "clean slab": {"band_edges_from_the_vacuum_on_a_2x2_mesh_through_Gamma_eV": [-5.52, -4.79]}, "D3's_part_of_heaped_less_flat_which_can_jump_with_coordination_eV": 0.18}, "lone_adatom": {"binding_against_the_free_atom_eV": {"r²SCAN+rVV10": 4.34, "PBEsol": 4.61, "rev-vdW-DF2": 3.89, "HSE06+D3(BJ)": 3.85}, "in_r²SCAN+rVV10": {"each_atom's_nearest_in_the_slab_ang": ["Si 2.36, Si 2.49, Si 2.49, Si 2.53, Si 2.53"], "heights_over_the_clean_slab's_highest_atom_but_H_ang": [-1.3], "largest_move_of_a_slab_atom_but_H_ang": 0.11, "bader_charge_e": -0.44, "atoms'_Hirshfeld_moments_muB": [0.0], "moment_of_the_cell_muB": 0.0, "highest_filled_and_lowest_empty_level_on_the_mesh_from_the_vacuum_eV": [-5.33, -4.85]}}, "free_atom's_unpaired_electrons": {"r²SCAN+rVV10": 0.0, "PBEsol": 0.0, "rev-vdW-DF2": 0.0, "HSE06+D3(BJ)": 0.0}, "bulk_metal_cohesive_energy_eV": {"r²SCAN+rVV10": 4.44, "PBEsol": 4.44, "rev-vdW-DF2": 4.02}, "clean_slab_in_r²SCAN+rVV10": {"band_edges_from_the_vacuum_on_a_2x2_mesh_through_Gamma_eV": [-5.36, -4.98]}, "other_runs": "Those of the lone adatom, the clean slab and the other references are in this pair's record of two atoms, and each smaller cluster's in its own.", "notes_on_the_results": {"doubts": ["The lone adatom lies 1.3 Å below the slab's highest atom but H, and so in the surface or a hollow of it.", "An atom of the heaped cluster of 5 lies 2.8 Å below the slab's highest atom but H, and so in the surface or a hollow of it.", "An atom of the flat cluster lies 0.8 Å below the slab's highest atom but H, and so in the surface or a hollow of it.", "In r²SCAN+rVV10 the lone adatom has sunk into the surface, while 4 of the 6 atoms of the cluster that the energies use lie over 1.5 Å higher. So its bindings against lone adatoms include the cost of bringing those up, and don't say how atoms bind when they meet on top of the surface.", "The lone adatom is only metastable. A separate search found one that stretches or opens a bond of the surface, and is more strongly bound by 0.67 eV in r²SCAN+rVV10 (13% of its binding).", "With 6 Pd a learned potential gave a lower structure that came too near its periodic image, such as an endless chain, so a larger cell may hold a lower and longer shape.", "With 3, 4, 5 and 6 Pd a reacted structure lies lower in r²SCAN+rVV10, so the intact ones that the energies use are only metastable.", "The program questioned the state or energy of the lone adatom in HSE06+D3(BJ) (dispersion_reference_change), the heaped cluster in HSE06+D3(BJ) (dispersion_reference_change) and the clean slab in HSE06+D3(BJ) (dispersion_reference_change)."]}, "run_times": ["relaxations with a learned potential, and not DFT, 5 runs (78 atoms): 1 to 41 s each on one shared H100.", "search for a cluster's structures on the learned potential PET-MAD-S v1.6.0 (78 atoms): 448 s on 8 vCPUs (AMD EPYC).", "search for a cluster's structures on the learned potential PET-OMat-S v1.0.0 (78 atoms): 1,005 s on 8 vCPUs (AMD EPYC).", "r²SCAN+rVV10 points of a first look at a cluster, in the DFT code, 12 runs (78 atoms): 76 to 156 s each on 8 vCPUs (AMD EPYC, AMD EPYC 9755, Intel Xeon).", "r²SCAN+rVV10 points of a first look at a cluster (first steps chosen on PET-MAD-S v1.6.0, corrected to them), in the DFT code, 10 runs (78 atoms): 75 to 194 s each on 8 vCPUs (AMD EPYC, AMD EPYC 9755, Intel Xeon).", "r²SCAN+rVV10 points of a first look at a cluster (first steps chosen on PET-OMat-S v1.0.0, corrected to them), in the DFT code, 11 runs (78 atoms): 80 to 235 s each on 8 vCPUs (AMD EPYC, AMD EPYC 9755, Intel Xeon).", "r²SCAN+rVV10 points that relax a cluster (first steps chosen on PET-OMat-S v1.0.0, corrected to them), in the DFT code (78 atoms): 60 s on 8 vCPUs (AMD EPYC).", "r²SCAN+rVV10 points that relax a cluster, in the DFT code, 4 runs (78 atoms): 16 to 70 s each on 8 vCPUs (AMD EPYC).", "r²SCAN+rVV10 points that relax a cluster (first steps chosen on PET-MAD-S v1.6.0, corrected to them), in the DFT code, 5 runs (78 atoms): 87 to 367 s each on 8 vCPUs (AMD EPYC, Intel Xeon).", "r²SCAN+rVV10 points that relax a cluster, with the search for lower states (first steps chosen on PET-MAD-S v1.6.0, corrected to them), in the DFT code, 3 runs (78 atoms): 452 to 691 s each on 16 vCPUs (AMD EPYC, Intel Xeon).", "r²SCAN+rVV10 points that relax a cluster, with the search for lower states, in the DFT code (78 atoms): 693 s on 16 vCPUs (Intel Xeon).", "search for a cluster's structures at the lone adatom's depth, on the learned potential PET-MAD-S v1.6.0 (78 atoms): 239 s on 16 vCPUs (Intel Xeon).", "search for a cluster's structures at the lone adatom's depth, on the learned potential PET-OMat-S v1.0.0 (78 atoms): 126 s on 16 vCPUs (AMD EPYC).", "PBEsol points that relax a cluster, with the search for lower states (first steps chosen on PET-MAD-S v1.6.0, corrected to them), in the DFT code (78 atoms): 314 s on 16 vCPUs (AMD EPYC).", "rev-vdW-DF2 points that relax a cluster, with the search for lower states (first steps chosen on PET-MAD-S v1.6.0, corrected to them), in the DFT code (78 atoms): 249 s on 16 vCPUs (AMD EPYC).", "HSE06+D3(BJ) single point of a cluster on its slab, with the search for lower states, in the DFT code, 2 runs (78 atoms): 37 to 48 s each on one H100.", "r²SCAN+rVV10 single points of a cluster lifted off its slab, with the search for lower states, in the DFT code, 2 runs (6 atoms): 315 to 622 s each on 8 vCPUs (Intel Xeon).", "PBEsol points that relax a cluster, with the search for lower states, in the DFT code (78 atoms): 239 s on 16 vCPUs (AMD EPYC).", "rev-vdW-DF2 points that relax a cluster, with the search for lower states, in the DFT code (78 atoms): 93 s on 16 vCPUs (AMD EPYC)."]}